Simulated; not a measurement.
{"formula": "RaMg2OsH8", "space_group": "P4_2/mmc", "property": "orbital make-up of the electronic states", "method": {"name": "r²SCAN, with Löwdin's projections of the states", "program": "our DFT code", "known_error": "In our tests on 61 crystals, our DFT code and VASP agreed within 0.05 eV on a centre and 1 point on a share nine times in ten, but another choice of orbitals often changes a share by 10 to 60% of itself, and typically moves a centre by 0.1 eV, or by 0.3 for an early metal's d and 0.7 for a metal's p."}, "notes": ["Our DFT code projects the states on free atoms' orbitals, made orthogonal by Löwdin's method, and our own script averages over energy, so counts and shares are approximate.", "A shell's centre is the mean energy of the middle 80% of its filled states, over all its element's atoms, and its marks are the means around their 10% and 90% points. Its count includes its share of the bonds, so a formally empty shell has one too.", "Energies are from the valence-band top, and states are counted down to −12 eV. A shell may have gaps between its marks, so its centre is a mean and needn't be a level. Weight in a distant band can pull a mark far out, and the centre too.", "The shares of the highest filled and the lowest empty state are means over any states that are degenerate with them. Those within 0.3 eV can differ, since a flatter band nearby can outweigh that state.", "The rest of the states lies in shells that aren't named, such as most elements' outer s, or in no orbital, as between the atoms. Most metals' empty p shells aren't projected on, so their neighbours' counts and shares take in part of that weight.", "The empty d shell of Ra is projected on for the shares, and not for the counts.", "The d shell of Ra is wide enough to take in part of the neighbours' states, so its weight in the filled states can be too high.", "These states are calculated without spin–orbit coupling, which would split Os 5d.", "The remaining notes are on the crystal's structure and ground state.", "Nearly all the compounds of Ra from which the hull is built are copies of like elements' compounds, so a missing competing phase is likelier than usual.", "The gap in r²SCAN is typically 20 to 30% too narrow, by our tests.", "With spin–orbit coupling a gap in r²SCAN is usually too narrow, so it needn't be nearer the real one than the gap without."], "structure": {"cell": {"a": 5.031, "c": 10.917}, "sites": [["Ra", "2c", 0, 0.5, 0], ["Mg", "4i", 0, 0.5, 0.3599], ["Os", "2e", 0, 0, 0.25], ["H", "4g", 0, 0, 0.0953], ["H", "4k", 0.2444, 0.5, 0.5], ["H", "8n", 0.2409, 0.2409, 0.25]], "relaxed_in": "r²SCAN", "starting_structure": "a guess, made by putting other elements into another crystal's structure, with its cell estimated from like compounds, by learned potentials and a fit to DFT's volumes"}, "values": {"filled_shells": {"Os 5d": {"electrons_per_atom": 7.6, "centre_eV": -1.29, "lower_mark_eV": -4.7, "upper_mark_eV": -0.1}, "H 1s": {"electrons_per_atom": 1.4, "centre_eV": -3.16, "lower_mark_eV": -6.0, "upper_mark_eV": -1.4}}, "shares_within_0.3_eV_of_the_valence_band_top_percent": {"Os 5d": 88, "H 1s": 7, "Ra 6d": 1, "the rest": 4}, "shares_within_0.3_eV_of_the_conduction_band_bottom_percent": {"Ra 6d": 51, "Os 5d": 34, "H 1s": 7, "the rest": 8}, "shares_of_the_highest_filled_state_percent": {"Os 5d": 91, "H 1s": 6, "the rest": 3}, "shares_of_the_lowest_empty_state_percent": {"Ra 6d": 52, "Os 5d": 37, "H 1s": 6, "the rest": 6}}, "ground_state": {"method": "r²SCAN", "program": "our DFT code", "energy_above_hull_meV_per_atom": 0, "magnetic_order": "none"}, "run_times": {"this_property": ["Our DFT code, r²SCAN single point with density of states, 2 runs (24 atoms, 75 k-points, 605-point k-mesh for the density of states): 18 to 21 s each on 16 vCPUs (Intel Xeon).", "Of these, the runs added for the analysis of the shells (methods run: r²SCAN) used 4.8 vCPU-minutes.", "Of these, the runs added for the analysis of the band edges (methods run: r²SCAN) used 5.6 vCPU-minutes.", "A calculation may also rest on runs that weren't added for it."]}}